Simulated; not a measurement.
{"formula": "Ba3Cu4Al4", "space_group": "I-43m", "property": "plasma frequency and Fermi velocity", "method": {"name": "r²SCAN", "program": "The DFT code and BoltzTraP2 26.3.1", "known_error": "In our tests on 28 metals, its plasma frequencies missed the measured ones by 13% in the median and were mostly too high, most of all in the magnets Fe and FeSn, at 1.7 and 2.6 times the measured."}, "notes": ["BoltzTraP2 interpolated the bands from 220 irreducible k-points. The sums over the Fermi surface are at 300 K, without spin–orbit coupling. The plasma frequency is Drude's, unscreened. All electrons are taken to have one mean free path λ, which isn't calculated. Correlations that make electrons heavier are left out."], "values": {"plasma_frequency_eV": 2.45, "rms_fermi_velocity_1e5_m_per_s": 2.02, "resistivity_times_mean_free_path_1e-16_ohm_m2": 20.0}, "structure": {"cell": {"a": 8.014}, "sites": [["Ba", "6b", 0, 0.5, 0.5], ["Cu", "8c", 0.185, 0.185, 0.185], ["Al", "8c", 0.3713, 0.3713, 0.3713]], "relaxed_in": "r²SCAN", "starting_structure": "a guess, made by putting other elements into a known structure and scaling its cell"}, "ground_state": {"method": "r²SCAN", "program": "dft", "energy_above_hull_meV_per_atom": 127, "magnetic_order": "none"}, "notes_on_the_results": {"notes": ["On their own k-mesh, these sums have 1.31 states per eV and atom at the Fermi level."]}, "run_times": {"this_property": ["r²SCAN single point with band energies, 2 runs (11 atoms, 6×6×6 k-mesh): 16 s (bands at 20 k-points) and 20 s (bands at 47 k-points) on 4 vCPUs (AMD EPYC).", "r²SCAN single point with band energies, 5 runs (11 atoms, 6×6×6 k-mesh): from 12 s (bands at 84 k-points) to 37 s (bands at 320 k-points) on 16 vCPUs (AMD EPYC), summing to 2.0 min.", "BoltzTraP2, band interpolation and Boltzmann transport, 4 runs (11 atoms, 6 bands): from 3 s (20 irreducible k-points) to 5 s (84 irreducible k-points) on 4 vCPUs (AMD EPYC), summing to 16 s.", "Together these used 36 vCPU-minutes."]}}